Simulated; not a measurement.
{"material": "Pm-3m ScAl₃(111) on I4₁/amd BaCu₂O₂(100)", "family": "metals on semiconductors and insulators", "design": {"substrate": "BaCu2O2", "film": "ScAl3", "fit": 1}, "method": "One abrupt interface between two stoichiometric slabs in vacuum, at 0 K, with the film strained to the substrate. Indices are on the axes of each space group's standard setting. Each crystal was relaxed beforehand in r²SCAN+rVV10 in VASP. The learned potential PET-MAD ranked its faces and endings, and with D3 chose the arrangement, and but for magnetic metals and some other magnets set the film's thinning and inner displacements and each slab's far face, which DFT holds as they are. r²SCAN+rVV10 in our DFT code (PAW, 480 eV, dipole correction) relaxed up to 6 Å on each side of the interface, and the same atoms of each slab alone, for up to three pairs of endings. The values are those of the pair with the highest work of separation less the cost of its two cuts, which is the potential's less what the bare slabs gain in DFT. Band edges are those of the unstrained bulk crystals in HSE06, plus any spin–orbit shift from r²SCAN in VASP, lined up by the atoms' potentials in each slab's middle, and followed to the interface along any field there.", "check_against_measurements": {"summary": "The barriers were compared with published measurements on 249 pairs, whatever face was measured and with a pair's two barriers related by its measured gap, and were 0.45 eV off for electrons and 0.53 for holes (root mean square), with the largest misses on wide gaps. Their differences between two substrates under one metal beat predicting none, though for electrons only narrowly without the gaps of over 5 eV, but those between two metals on one substrate didn't: they were 0.44 eV off against 0.38, though 70% of those measured at 0.2 eV or more had the right sign. The works were compared with those of 62 pairs, mostly from liquid drops on ceramics or glass and then raised by 28% (the median by which the solid metals' calculated surface energies exceed their liquids' measured surface tensions), and were 0.76 J/m² too high on average, most of all on nitrides, SiC and diamond, and their differences were worse than predicting none (1.04 against 0.54 J/m²). The dipole is unchecked. Where two metals' barriers were calculated to differ by 0.65 eV or more, the measured difference was typically a third of that, so a ranking of metals is the calculation's, and may not hold in real contacts. The 25 electron barriers that were calculated at 0.6 eV or less, with 1.5 eV or more for holes, were 0.5 eV too low on average. About a fifth of the library was added after this comparison: most of its magnets, ordered alloys and semimetals, every crystal of over 24 atoms, and those with Pr, Nd or a noble gas. Eleven electron barriers with those metals, seven of them Cr's, were then 0.77 eV off, or 0.43 without Cr on BN, which was 2.2 eV too low. Three more were stopped unfinished.", "properties": {"electron barrier": {"bar": "missed, with an error in a change of substrate of 0.63 eV, against a bar of 0.40 and 1.31 for predicting no change", "least_change_taken_as_resolved": "0.65 eV"}, "hole barrier": {"bar": "missed, with an error in a change of substrate of 0.80 eV, against a bar of 0.40 and 1.71 for predicting no change", "least_change_taken_as_resolved": "0.8 eV"}}, "failed": {"a barrier's change between two metals on one substrate": "an error of 0.44 eV, against a bar of 0.40 and 0.38 for predicting no change", "work of separation": "an error in a change of 1.04 J/m², against a bar of 0.45 and 0.54 for predicting no change"}}, "known_limit": "Against measurements of liquid metals on crystals with a gap, this method's works of separation did worse than predicting no change. They are those of ideal, clean faces, and can be many times the measured ones, above all on diamond, SiC and nitrides. Our DFT code often warns that a k-mesh, which is shifted off Γ, lacks the crystal's symmetry. For 107 bulk crystals with that warning, the HSE06 gaps were within 0.1 eV of VASP's. Its effect on the slabs is untested.", "warnings": ["Nothing tests how far the two crystals would react in time, or whether this interface could be grown. Other faces, endings or oxygen contents can give very different values."], "caution": "Some of these results are doubtful; see the notes after them.", "substrate": {"formula": "BaCu2O2", "space_group": "I4_1/amd", "lattice_lengths_A": [5.693, 5.693, 10.027], "face": "(100)", "cells_in_the_ending": 1, "outer_planes_before_relaxing": "Cu, Ba₂Cu₂O₄ at 1.4 Å, Cu₂ at 2.8 Å (the cut goes through a plane of Cu₂, and leaves it partly filled, with Cu)", "on_the_relaxed_bare_face": "each element's outermost atom lies at a depth of 0.0 Å for Cu, 0.3 Å for O and 0.3 Å for Ba", "hse06_gap_eV": 2.58, "r2scan_rvv10_gap_without_spin_orbit_coupling_eV": 1.58, "spin_orbit_coupling_included": true, "bare_ionisation_energy_eV": 4.38, "bare_electron_affinity_eV": 1.79}, "film": {"formula": "ScAl3", "space_group": "Pm-3m", "lattice_lengths_A": [4.079, 4.079, 4.079], "face": "(111)", "cells_in_the_ending": 1, "outer_planes_before_relaxing": "ScAl₃, ScAl₃ at 2.4 Å", "on_the_relaxed_bare_face": "each element's outermost atom lies at a depth of 0.0 Å for Al and 0.2 Å for Sc", "note": "The lattice lengths are the unstrained crystal's, and the bare levels the strained film's.", "bare_work_function_eV": 4.4}, "fit": "2 cells of ScAl₃(111) on 1 of BaCu₂O₂(100), with [10-1] along [010], in 57.1 Å² and 110 atoms; the film is strained by +0.3% and −1.3% in the plane and +0.5% along its normal", "values": {"electron_barrier_eV": 0.92, "hole_barrier_eV": 1.67, "work_of_separation_J_per_m2": 1.53, "shortest_distance_across_A": 1.82, "interface_dipole_eV": 1.68}, "standard_errors": {}, "definitions": {"electron_barrier_eV": "The substrate's conduction edge less the Fermi level.", "hole_barrier_eV": "The Fermi level less the substrate's valence edge.", "work_of_separation_J_per_m2": "The energy to part the interface into two relaxed slabs, with the film still strained.", "shortest_distance_across_A": "The shortest distance between an atom of the substrate and one of the film.", "interface_dipole_eV": "How far joining raises the film's levels against the substrate's, from where a common vacuum level puts them."}, "search": ["the learned potential PET-MAD, with D3's dispersion, relaxed 32 placings, and has a work of separation of 1.60 J/m² for this one", "BaCu₂O₂ ends, before relaxing and in one cell of its face, in Cu, Ba₂Cu₂O₄ at 1.4 Å, Cu₂ at 2.8 Å (the cut goes through a plane of Cu₂, and leaves it partly filled, with Cu)", "ScAl₃ ends, before relaxing and in one cell of its face, in ScAl₃, ScAl₃ at 2.4 Å"], "other_endings": [], "bonding": "shortest distance across 1.82 Å (Al–O, the film's atom first); contacts within 1.17 times their covalent radii and 0.7 Å of both atoms' shortest: Al–O 1.8 per nm² at 1.82 Å, Sc–O 1.8 per nm² at 2.02 Å, Al–Cu 12.3 per nm² at 2.37–2.96 Å, Sc–Ba 1.8 per nm² at 3.19 Å", "structure": {"cell_A": [[5.693, 0.0, 0.0], [0.0, 10.027, 0.0], [0.0, 0.0, 43.2]], "symbols": "Cu Ba Ba Cu Cu O O O O Cu Cu Ba Ba Cu Cu O O O O Cu Cu Ba Ba Cu Cu O O O O Cu Cu Ba Ba Cu Cu O O O O Cu Cu Ba Ba Cu Cu O O O O Cu Cu Ba Ba Cu Cu O O O O Cu Cu Ba Ba Cu Cu O O O O Cu Sc Al Al Al Sc Al Al Al Sc Al Al Al Sc Al Al Al Sc Al Al Al Sc Al Al Al Sc Al Al Al Sc Al Al Al Sc Al Al Al Sc Al Al Al", "substrate_atoms": 70, "positions_from_the_learned_potential_A": [[0.0, 0.52, 6.62], [2.85, 2.36, 6.99], [0.0, 5.03, 7.0], [1.42, 8.66, 7.02], [4.26, 8.65, 7.02], [5.69, 2.37, 7.0], [2.84, 4.83, 7.16], [2.84, 9.77, 7.2], [5.69, 7.54, 7.16], [2.85, 6.01, 8.52], [5.69, 1.6, 8.74], [5.69, 7.49, 9.89], [2.85, 9.96, 9.9], [4.27, 3.7, 9.84], [1.41, 3.7, 9.84], [2.85, 7.3, 9.84], [5.69, 0.15, 9.92], [5.69, 4.87, 9.85], [2.84, 2.54, 9.84], [5.69, 1.25, 11.34], [2.85, 6.27, 11.34], [2.85, 2.51, 12.77], [5.69, 5.01, 12.77], [1.42, 8.77, 12.77], [4.27, 8.77, 12.77], [5.69, 2.4, 12.77], [2.85, 5.12, 12.77], [2.85, 9.92, 12.77], [0.0, 7.62, 12.77], [2.85, 6.27, 14.19], [0.0, 1.25, 14.19], [0.0, 7.52, 15.61], [2.85, 0.0, 15.61], [4.27, 3.76, 15.61], [1.42, 3.76, 15.61], [2.85, 7.42, 15.61], [0.0, 0.1, 15.61], [5.69, 4.91, 15.61], [2.85, 2.61, 15.61], [0.0, 1.25, 17.04], [2.85, 6.27, 17.04], [2.85, 2.51, 18.46], [0.0, 5.01, 18.46], [1.42, 8.77, 18.46], [4.27, 8.77, 18.46], [5.69, 2.4, 18.46], [2.85, 5.12, 18.46], [2.85, 9.92, 18.46], [0.0, 7.62, 18.46], [2.85, 6.13, 19.99], [5.69, 1.2, 19.82], [5.69, 7.46, 21.29], [2.84, 9.87, 21.3], [4.27, 3.7, 21.28], [1.42, 3.7, 21.28], [2.84, 7.23, 21.47], [0.0, 0.05, 21.24], [0.0, 4.84, 21.38], [2.85, 2.53, 21.2], [0.0, 1.3, 22.55], [2.86, 6.14, 22.93], [2.85, 2.43, 23.92], [0.02, 5.15, 24.13], [1.11, 8.82, 24.93], [4.27, 8.71, 24.49], [0.01, 2.49, 23.9], [2.86, 5.04, 24.42], [2.81, 9.88, 24.62], [5.68, 7.76, 23.79], [0.02, 1.63, 25.6], [0.01, 1.58, 36.48], [4.27, 4.08, 36.57], [2.86, 1.61, 36.57], [1.45, 4.08, 36.58], [0.02, 4.93, 34.1], [1.44, 2.43, 34.17], [2.86, 4.92, 34.17], [4.28, 2.43, 34.17], [2.86, 3.27, 31.78], [4.29, 0.76, 31.78], [0.02, 3.27, 31.78], [1.44, 0.76, 31.78], [0.02, 1.6, 29.45], [4.26, 4.09, 29.48], [2.87, 1.56, 29.37], [1.46, 4.09, 29.49], [0.02, 4.96, 27.32], [1.54, 2.63, 27.15], [2.87, 5.09, 26.25], [4.19, 2.62, 27.15], [2.86, 6.59, 36.48], [1.42, 9.09, 36.57], [0.01, 6.62, 36.57], [4.3, 9.09, 36.58], [2.86, 9.95, 34.1], [4.29, 7.44, 34.17], [0.02, 9.93, 34.17], [1.43, 7.45, 34.17], [0.02, 8.28, 31.78], [1.44, 5.77, 31.78], [2.86, 8.28, 31.78], [4.29, 5.77, 31.78], [2.86, 6.59, 29.43], [1.46, 9.13, 29.31], [0.01, 6.68, 29.42], [4.26, 9.13, 29.31], [2.86, 10.01, 26.63], [4.33, 7.41, 26.94], [0.02, 9.76, 27.01], [1.41, 7.39, 26.98]], "relaxed_positions_A": [[0.0, 0.52, 6.62], [2.85, 2.36, 6.99], [0.0, 5.03, 7.0], [1.42, 8.66, 7.02], [4.26, 8.65, 7.02], [5.69, 2.37, 7.0], [2.84, 4.83, 7.16], [2.84, 9.77, 7.2], [5.69, 7.54, 7.16], [2.85, 6.01, 8.52], [5.69, 1.6, 8.74], [5.69, 7.49, 9.89], [2.85, 9.96, 9.9], [4.27, 3.7, 9.84], [1.41, 3.7, 9.84], [2.85, 7.3, 9.84], [5.69, 0.15, 9.92], [5.69, 4.87, 9.85], [2.84, 2.54, 9.84], [5.69, 1.25, 11.34], [2.85, 6.27, 11.34], [2.85, 2.51, 12.77], [5.69, 5.01, 12.77], [1.42, 8.77, 12.77], [4.27, 8.77, 12.77], [5.69, 2.4, 12.77], [2.85, 5.12, 12.77], [2.85, 9.92, 12.77], [0.0, 7.62, 12.77], [2.85, 6.27, 14.19], [0.0, 1.25, 14.19], [0.0, 7.52, 15.61], [2.85, 0.0, 15.61], [4.27, 3.76, 15.61], [1.42, 3.76, 15.61], [2.85, 7.42, 15.61], [0.0, 0.1, 15.61], [5.69, 4.91, 15.61], [2.85, 2.61, 15.61], [0.0, 1.25, 17.04], [2.85, 6.27, 17.04], [2.85, 2.51, 18.46], [0.0, 5.01, 18.46], [1.42, 8.77, 18.46], [4.27, 8.77, 18.46], [5.69, 2.4, 18.46], [2.85, 5.12, 18.46], [2.85, 9.92, 18.46], [0.0, 7.62, 18.46], [2.85, 6.14, 19.97], [5.69, 1.19, 19.82], [5.69, 7.44, 21.3], [2.84, 9.87, 21.33], [4.28, 3.66, 21.26], [1.41, 3.66, 21.26], [2.85, 7.24, 21.44], [-0.0, 0.02, 21.22], [0.0, 4.81, 21.32], [2.85, 2.51, 21.19], [-0.0, 1.27, 22.53], [2.85, 6.18, 22.93], [2.85, 2.44, 23.92], [0.0, 5.12, 24.15], [1.32, 8.74, 24.62], [4.35, 8.74, 24.58], [0.0, 2.48, 23.85], [2.85, 5.08, 24.41], [2.84, 9.89, 24.62], [5.69, 7.73, 23.81], [0.01, 1.69, 25.59], [0.0, 1.63, 36.53], [4.26, 4.13, 36.61], [2.85, 1.66, 36.61], [1.44, 4.13, 36.62], [0.0, 4.98, 34.14], [1.43, 2.48, 34.21], [2.85, 4.97, 34.21], [4.26, 2.48, 34.21], [2.85, 3.32, 31.82], [4.27, 0.81, 31.82], [0.0, 3.32, 31.82], [1.43, 0.81, 31.82], [0.0, 1.66, 29.48], [4.24, 4.14, 29.52], [2.85, 1.61, 29.41], [1.46, 4.14, 29.52], [0.0, 5.02, 27.34], [1.52, 2.68, 27.16], [2.85, 5.13, 26.24], [4.18, 2.68, 27.16], [2.85, 6.64, 36.53], [1.41, 9.14, 36.61], [0.0, 6.67, 36.61], [4.29, 9.14, 36.62], [2.85, 10.0, 34.14], [4.28, 7.49, 34.21], [0.0, 9.98, 34.21], [1.42, 7.5, 34.21], [0.0, 8.33, 31.82], [1.43, 5.82, 31.82], [2.85, 8.33, 31.82], [4.27, 5.82, 31.82], [2.85, 6.65, 29.45], [1.44, 9.18, 29.35], [0.0, 6.73, 29.45], [4.26, 9.18, 29.35], [2.84, 10.04, 26.64], [4.3, 7.46, 27.0], [-0.0, 9.8, 26.99], [1.39, 7.46, 27.0]], "largest_force_eV_per_A": 0.066}, "notes_on_the_results": {"warnings": ["BaCu₂O₂'s bare levels, and so the dipole, are those of its partly filled plane, and may be far from a real surface's. So may the line-up, where the crystals hardly bond.", "Alone, the slab of BaCu₂O₂ has rearranged, moving an atom of Cu by 1.3 Å. Its bare levels are that slab's, and the work is measured against it."]}, "run_times": ["structure search with the learned potential PET-MAD and D3 (110 atoms): 180 s on 16 vCPUs (Intel Xeon).", "r²SCAN+rVV10 potentials and edges of a bulk crystal in our DFT code (10 atoms): 6 s on 16 vCPUs (AMD EPYC).", "HSE06 band edges of a bulk crystal in our DFT code (10 atoms): 7 s on 16 vCPUs (AMD EPYC).", "r²SCAN+rVV10 relaxation of a slab in our DFT code, 3 runs (40 to 110 atoms): 31 to 531 s each on 16 vCPUs (Intel Xeon).", "r²SCAN+rVV10 single point of a slab in our DFT code, 3 runs (40 to 110 atoms): 95 to 218 s each on 16 vCPUs (Intel Xeon)."]}